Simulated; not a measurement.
{"formula": "Fr3P2Cl9", "space_group": "P-3m1", "property": "band gap", "method": {"name": "HSE06, without phonons or spin–orbit coupling, but for the values that name the coupling", "program": "dft", "known_error": "In our tests on 150 semiconductors to which it gave 1 to 4 eV, HSE06 missed the measured gap by 0.3 eV on average, and was up to about 1 eV too narrow in ionic ones."}, "notes": ["HSE06's band edges were sought on its k-mesh, at points where the ground state's bands lie at or near their edges, and where its own levels pointed to a narrower gap. So a place that symmetry doesn't fix is usually taken from those bands, and is only rough.", "The change that spin–orbit coupling makes to the gap is from HSE06 made self-consistent with it.", "Coordinates of k are in the reciprocal axes of the conventional cell.", "The remaining notes are on the crystal's structure and ground state.", "Nearly all the compounds of Fr from which the hull is built are copies of like elements' compounds, so a missing competing phase is likelier than usual."], "structure": {"cell": {"a": 7.374, "c": 8.892}, "sites": [["Fr", "1a", 0, 0, 0], ["Fr", "2d", "1/3", "2/3", 0.3158], ["P", "2d", "1/3", "2/3", 0.8121], ["Cl", "3e", 0.5, 0, 0], ["Cl", "6i", 0.1872, 0.8128, 0.6766]], "relaxed_in": "r²SCAN+rVV10", "starting_structure": "a guess, made by putting other elements into another crystal's structure, with its cell estimated from like compounds, by learned potentials and a fit to DFT's volumes"}, "values": {"band_gap_eV": 2.86, "gap_type": "indirect", "valence_top_at": "Γ", "conduction_bottom_at": "near k = (0, 0.23, 0.37)", "least_direct_gap_eV": 2.91, "least_direct_gap_at": "Γ", "band_gap_with_spin_orbit_eV": 2.86, "least_direct_gap_with_spin_orbit_eV": 2.91}, "ground_state": {"method": "r²SCAN+rVV10", "program": "dft", "energy_above_hull_meV_per_atom": 0, "band_gap_eV": 2.27, "band_gap_with_spin_orbit_eV": 2.27, "magnetic_order": "none"}, "run_times": {"this_property": ["HSE06 single point with band energies, 2 runs (14 atoms): 21 s (18 k-points, bands at 1 k-point) and 27 s (3×3×3 k-mesh, bands at 4 k-points) on 32 vCPUs (Intel Xeon).", "HSE06+SOC single point with band energies (14 atoms, 18 k-points, bands at 1 k-point): 12 min on 32 vCPUs (Intel Xeon).", "Together these used 6.8 vCPU-hours."]}}